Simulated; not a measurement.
{"series": "Paramagnetic Se on a site of O, at the charge -1, with S = 1/2", "what_changes": "the host or the site, and with them perhaps the atom that holds the spin", "about": "These values are gathered from the members' own records, and the series may have further members that aren't given here. A pair of members is compared in the methods that have both. The methods disagree on it if two put it in opposite orders, each by more than any stated margin, and it's otherwise too close to tell if one is within that margin. Signs are counted likewise. A percentage is null where the mean size is within the margin. Agreement between methods doesn't show that they're right.", "quantities": [{"quantity": "the isotropic hyperfine coupling of ⁷⁷Se, in MHz", "methods_and_checks": ["These are calculated by DFT in VASP, in HSE06, a dielectric-dependent PBE0, r²SCAN and PBEsol, all at HSE06's static structure, with no spin–orbit coupling. Even in the hybrids, a small isotropic part can be off by tens of per cent or more for that reason, as each record's tests on radicals show. Each cell has one k-point. For the same spin density a coupling goes as 1/S. Against measured couplings, HSE06's median error in size was 7% for nuclei other than transition-metal guests' own, which passed our check, and 39% for those, which missed it: d³ and d⁵ ions were too small, and the d⁷ and d⁸ ions of Co, Ni and Cu too large."], "members": [{"member": "Se_O(-1) in monoclinic HfO₂", "note": "on site 2 of O's 2 kinds (3 Hf at a mean 2.08 Å in the crystal)", "HSE06": -22.1, "DD-PBE0": -21.0, "r²SCAN": -15.1, "PBEsol": -14.4}, {"member": "Se_O(-1) in monoclinic ZrO₂", "note": "on site 2 of O's 2 kinds (3 Zr at a mean 2.09 Å in the crystal); a small coupling of Zr is rough; the PAW file's error in its metal's a is large", "HSE06": -22.8, "DD-PBE0": -21.2, "r²SCAN": -15.3, "PBEsol": -14.9}, {"member": "Se_O(-1) in α-quartz SiO₂", "note": "never the lowest charge", "HSE06": 217.0, "DD-PBE0": 229.0, "r²SCAN": 243.0, "PBEsol": 218.0}], "agreement": {"margin": 1.0, "all methods": {"on_each_member's_sign": {"agree": 3, "disagree": 0}, "on_each_pair's_order": {"agree": 2, "disagree": 0, "too_close_to_tell": 1}}, "DD-PBE0 against HSE06": {"on_each_member's_sign": {"agree": 3, "disagree": 0}, "on_each_pair's_order": {"agree": 2, "disagree": 0, "too_close_to_tell": 1}, "mean_difference": 4.9, "mean_absolute_difference_as_percent_of_the_mean_size": 5.6, "mean_absolute_difference_in_changes_between_members_as_percent_of_their_mean_size": 4.5}, "r²SCAN against HSE06": {"on_each_member's_sign": {"agree": 3, "disagree": 0}, "on_each_pair's_order": {"agree": 2, "disagree": 0, "too_close_to_tell": 1}, "mean_difference": 13.5, "mean_absolute_difference_as_percent_of_the_mean_size": 15.5, "mean_absolute_difference_in_changes_between_members_as_percent_of_their_mean_size": 7.9}, "PBEsol against HSE06": {"on_each_member's_sign": {"agree": 3, "disagree": 0}, "on_each_pair's_order": {"agree": 2, "disagree": 0, "too_close_to_tell": 1}, "mean_difference": 5.53, "mean_absolute_difference_as_percent_of_the_mean_size": 6.3, "mean_absolute_difference_in_changes_between_members_as_percent_of_their_mean_size": 2.9}}}, {"quantity": "the net spin in the space that is nearer to the guest than to any other atom, in electrons", "methods_and_checks": ["These are calculated by DFT in VASP, in HSE06, a dielectric-dependent PBE0, r²SCAN and PBEsol, all at HSE06's static structure, with no spin–orbit coupling. Even in the hybrids, a small isotropic part can be off by tens of per cent or more for that reason, as each record's tests on radicals show. Each cell has one k-point. For the same spin density a coupling goes as 1/S. Against measured couplings, HSE06's median error in size was 7% for nuclei other than transition-metal guests' own, which passed our check, and 39% for those, which missed it: d³ and d⁵ ions were too small, and the d⁷ and d⁸ ions of Co, Ni and Cu too large."], "members": [{"member": "Se_O(-1) in monoclinic HfO₂", "note": "on site 2 of O's 2 kinds (3 Hf at a mean 2.08 Å in the crystal)", "HSE06": 0.011, "DD-PBE0": 0.011, "r²SCAN": 0.011, "PBEsol": 0.012}, {"member": "Se_O(-1) in monoclinic ZrO₂", "note": "on site 2 of O's 2 kinds (3 Zr at a mean 2.09 Å in the crystal); a small coupling of Zr is rough; the PAW file's error in its metal's a is large", "HSE06": 0.01, "DD-PBE0": 0.01, "r²SCAN": 0.009, "PBEsol": 0.01}, {"member": "Se_O(-1) in α-quartz SiO₂", "note": "never the lowest charge", "HSE06": 0.231, "DD-PBE0": 0.234, "r²SCAN": 0.22, "PBEsol": 0.213}], "agreement": {"margin": 0.02, "all methods": {"on_each_member's_sign": {"agree": 1, "disagree": 0, "too_close_to_tell": 2}, "on_each_pair's_order": {"agree": 2, "disagree": 0, "too_close_to_tell": 1}}, "DD-PBE0 against HSE06": {"on_each_member's_sign": {"agree": 1, "disagree": 0, "too_close_to_tell": 2}, "on_each_pair's_order": {"agree": 2, "disagree": 0, "too_close_to_tell": 1}, "mean_difference": 0.001, "mean_absolute_difference_as_percent_of_the_mean_size": 1.2, "mean_absolute_difference_in_changes_between_members_as_percent_of_their_mean_size": 1.4}, "r²SCAN against HSE06": {"on_each_member's_sign": {"agree": 1, "disagree": 0, "too_close_to_tell": 2}, "on_each_pair's_order": {"agree": 2, "disagree": 0, "too_close_to_tell": 1}, "mean_difference": -0.004, "mean_absolute_difference_as_percent_of_the_mean_size": 4.8, "mean_absolute_difference_in_changes_between_members_as_percent_of_their_mean_size": 5.0}, "PBEsol against HSE06": {"on_each_member's_sign": {"agree": 1, "disagree": 0, "too_close_to_tell": 2}, "on_each_pair's_order": {"agree": 2, "disagree": 0, "too_close_to_tell": 1}, "mean_difference": -0.00567, "mean_absolute_difference_as_percent_of_the_mean_size": 7.5, "mean_absolute_difference_in_changes_between_members_as_percent_of_their_mean_size": 8.6}}}]}